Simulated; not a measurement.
{"series": "Wet etching by water, helped by ethylenediamine, with 3 further water molecules: Si–OSi(OH)₃, with OH or CH₃ on the centre", "what_changes": "the number of CH₃ groups on the centre", "about": "These values are gathered from the members' own records, and the series may have further members that aren't given here. A pair of members is compared in the methods that have both. The methods disagree on it if two put it in opposite orders, each by more than any stated margin, and it's otherwise too close to tell if one is within that margin. Signs are counted likewise. A percentage is null where the mean size is within the margin. Agreement between methods doesn't show that they're right.", "quantities": [{"quantity": "the free-energy barrier at 25 °C, in kJ/mol, as the largest rise from the separate reactants, their complex or an intermediate", "methods_and_checks": ["Each cluster is a free molecule, whose name gives the bond that breaks after a dash, or as atoms 1 and 2 of its SMILES, and one step's rate isn't a film's etch rate. The functionals' values are def2-TZVPD single points by PySCF 2.15.1, in SMD water unless another continuum is named, on B3LYP-D4's structures, which a learned potential proposed, and with B3LYP-D4's vibrations. Any CCSD(T) is Psi4 1.11's DLPNO, with MP2's correction to the basis limit and ωB97M-V's solvation. The separate reactants are the cluster alone, and the etchant with its waters, each at 1 mol/L but for water, which is pure. Every method's barrier is along the path whose top is the lowest found by ωB97M-V, though it may start from a minimum beside that path, and every method's highest free energy is on that same path, which needn't be the lowest by the other methods. These calculations missed their check against measurements. ωB97M-V's barriers are 13 kJ/mol (17%) off on average for molecules in water, and order 49 of 53 clearly different pairs rightly, but its differences are about as far off as the measured ones are large. Against films' etch rates it's 27 kJ/mol (30%) off for Si, Ge and their compounds, and 44 (54%) too low for metals' oxides. It orders only 24 of 35 clear pairs of films rightly, and wrongly makes nitride faster than silica in dilute HF, and Ge slower than Si in H₂O₂.", "Water's own path also runs in such a bath, so a barrier above water's doesn't mean that this etchant slows the step."], "members": [{"member": "Si(OH)₃–OSi(OH)₃", "note": "Associative.", "ωB97M-V": 40.2, "PBE0-D3(BJ)": 52.9, "r²SCAN-D4": 49.2, "LC-ωPBE-D3(BJ)": 45.5, "ωB97M-V in C-PCM": 43.4}, {"member": "Si(CH₃)₃–OSi(OH)₃", "note": "Associative.", "ωB97M-V": 89.0, "PBE0-D3(BJ)": 94.5, "r²SCAN-D4": 91.4, "LC-ωPBE-D3(BJ)": 87.6, "ωB97M-V in C-PCM": 97.9}], "agreement": {"margin": 4.0, "all methods": {"on_each_member's_sign": {"agree": 2, "disagree": 0}, "on_each_pair's_order": {"agree": 1, "disagree": 0}}, "PBE0-D3(BJ) against ωB97M-V": {"on_each_member's_sign": {"agree": 2, "disagree": 0}, "on_each_pair's_order": {"agree": 1, "disagree": 0}, "mean_difference": 9.1, "mean_absolute_difference_as_percent_of_the_mean_size": 14.1, "mean_absolute_difference_in_changes_between_members_as_percent_of_their_mean_size": 14.8}, "r²SCAN-D4 against ωB97M-V": {"on_each_member's_sign": {"agree": 2, "disagree": 0}, "on_each_pair's_order": {"agree": 1, "disagree": 0}, "mean_difference": 5.7, "mean_absolute_difference_as_percent_of_the_mean_size": 8.8, "mean_absolute_difference_in_changes_between_members_as_percent_of_their_mean_size": 13.5}, "LC-ωPBE-D3(BJ) against ωB97M-V": {"on_each_member's_sign": {"agree": 2, "disagree": 0}, "on_each_pair's_order": {"agree": 1, "disagree": 0}, "mean_difference": 1.95, "mean_absolute_difference_as_percent_of_the_mean_size": 5.2, "mean_absolute_difference_in_changes_between_members_as_percent_of_their_mean_size": 13.7}, "ωB97M-V in C-PCM against ωB97M-V": {"on_each_member's_sign": {"agree": 2, "disagree": 0}, "on_each_pair's_order": {"agree": 1, "disagree": 0}, "mean_difference": 6.05, "mean_absolute_difference_as_percent_of_the_mean_size": 9.4, "mean_absolute_difference_in_changes_between_members_as_percent_of_their_mean_size": 11.7}}}, {"quantity": "the path's highest free energy above the separate reactants at 25 °C, in kJ/mol", "methods_and_checks": ["Each cluster is a free molecule, whose name gives the bond that breaks after a dash, or as atoms 1 and 2 of its SMILES, and one step's rate isn't a film's etch rate. The functionals' values are def2-TZVPD single points by PySCF 2.15.1, in SMD water unless another continuum is named, on B3LYP-D4's structures, which a learned potential proposed, and with B3LYP-D4's vibrations. Any CCSD(T) is Psi4 1.11's DLPNO, with MP2's correction to the basis limit and ωB97M-V's solvation. The separate reactants are the cluster alone, and the etchant with its waters, each at 1 mol/L but for water, which is pure. Every method's barrier is along the path whose top is the lowest found by ωB97M-V, though it may start from a minimum beside that path, and every method's highest free energy is on that same path, which needn't be the lowest by the other methods. These calculations missed their check against measurements. ωB97M-V's barriers are 13 kJ/mol (17%) off on average for molecules in water, and order 49 of 53 clearly different pairs rightly, but its differences are about as far off as the measured ones are large. Against films' etch rates it's 27 kJ/mol (30%) off for Si, Ge and their compounds, and 44 (54%) too low for metals' oxides. It orders only 24 of 35 clear pairs of films rightly, and wrongly makes nitride faster than silica in dilute HF, and Ge slower than Si in H₂O₂.", "Water's own path also runs in such a bath, so a barrier above water's doesn't mean that this etchant slows the step."], "members": [{"member": "Si(OH)₃–OSi(OH)₃", "ωB97M-V": 40.2, "PBE0-D3(BJ)": 38.9, "r²SCAN-D4": 32.0, "LC-ωPBE-D3(BJ)": 41.0, "ωB97M-V in C-PCM": 43.4}, {"member": "Si(CH₃)₃–OSi(OH)₃", "ωB97M-V": 89.0, "PBE0-D3(BJ)": 89.4, "r²SCAN-D4": 83.8, "LC-ωPBE-D3(BJ)": 87.6, "ωB97M-V in C-PCM": 97.9}], "agreement": {"margin": 4.0, "all methods": {"on_each_member's_sign": {"agree": 2, "disagree": 0}, "on_each_pair's_order": {"agree": 1, "disagree": 0}}, "PBE0-D3(BJ) against ωB97M-V": {"on_each_member's_sign": {"agree": 2, "disagree": 0}, "on_each_pair's_order": {"agree": 1, "disagree": 0}, "mean_difference": -0.45, "mean_absolute_difference_as_percent_of_the_mean_size": 1.3, "mean_absolute_difference_in_changes_between_members_as_percent_of_their_mean_size": 3.5}, "r²SCAN-D4 against ωB97M-V": {"on_each_member's_sign": {"agree": 2, "disagree": 0}, "on_each_pair's_order": {"agree": 1, "disagree": 0}, "mean_difference": -6.7, "mean_absolute_difference_as_percent_of_the_mean_size": 10.4, "mean_absolute_difference_in_changes_between_members_as_percent_of_their_mean_size": 6.1}, "LC-ωPBE-D3(BJ) against ωB97M-V": {"on_each_member's_sign": {"agree": 2, "disagree": 0}, "on_each_pair's_order": {"agree": 1, "disagree": 0}, "mean_difference": -0.3, "mean_absolute_difference_as_percent_of_the_mean_size": 1.7, "mean_absolute_difference_in_changes_between_members_as_percent_of_their_mean_size": 4.5}, "ωB97M-V in C-PCM against ωB97M-V": {"on_each_member's_sign": {"agree": 2, "disagree": 0}, "on_each_pair's_order": {"agree": 1, "disagree": 0}, "mean_difference": 6.05, "mean_absolute_difference_as_percent_of_the_mean_size": 9.4, "mean_absolute_difference_in_changes_between_members_as_percent_of_their_mean_size": 11.7}}}]}